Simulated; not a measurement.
{"material": "I-42d AgAlSe₂(110) on P-3m1 La₂O₃(0001)", "family": "junctions of semiconductors and insulators", "design": {"substrate": "La2O3", "film": "AgAlSe2", "fit": 1}, "method": "One abrupt interface between two stoichiometric slabs in vacuum, at 0 K, with the film strained to the substrate. Indices are on the axes of each space group's standard setting. Each crystal was relaxed beforehand in r²SCAN+rVV10 in VASP. The learned potential PET-MAD ranked its faces and endings, and with D3 chose the arrangement, and but for magnetic metals and some other magnets set the film's thinning and inner displacements and each slab's far face, which DFT holds as they are. r²SCAN+rVV10 in our DFT code (PAW, 480 eV, dipole correction) relaxed up to 6 Å on each side of the interface, and the same atoms of each slab alone, for up to three pairs of endings. The values are those of the pair with the highest work of separation less the cost of its two cuts, which is the potential's less what the bare slabs gain in DFT. Band edges are those of the unstrained bulk crystals in HSE06, plus any spin–orbit shift from r²SCAN in VASP, lined up by the atoms' potentials in each slab's middle, and followed to the interface along any field there.", "check_against_measurements": {"summary": "The valence offsets were compared with published measurements on 103 pairs, whatever face was measured, and the conduction offsets on 40, many of them derived from measured gaps. They were 0.91 and 0.93 eV off (root mean square). Half of the valence offsets were within 0.38 eV, but 19 missed by over 1 eV, and the worst by 3.9 eV. Sorted afterwards, those with a face that is said to be made neutral by a partly filled plane, or with a warning of a field, did no better than predicting no change, and those with a gap of over 6 eV were about 1.2 eV off. The work and the dipole are unchecked. About a fifth of the library was added after this comparison: most of its magnets, ordered alloys and semimetals, every crystal of over 24 atoms, and those with Pr, Nd or a noble gas.", "properties": {"valence offset": {"bar": "missed, with a mean error in a change of 0.92 eV, against a bar of 0.35 and 1.76 for predicting no change", "least_change_taken_as_resolved": "0.95 eV"}, "conduction offset": {"bar": "missed, with a mean error in a change of 0.70 eV, against a bar of 0.35 and 1.42 for predicting no change", "least_change_taken_as_resolved": "0.95 eV"}}}, "known_limit": "Our DFT code often warns that a k-mesh, which is shifted off Γ, lacks the crystal's symmetry. For 107 bulk crystals with that warning, the HSE06 gaps were within 0.1 eV of VASP's. Its effect on the slabs is untested.", "warnings": ["Nothing tests how far the two crystals would react in time, or whether this interface could be grown. Other faces, endings or oxygen contents can give very different values."], "substrate": {"formula": "La2O3", "space_group": "P-3m1", "lattice_lengths_A": [3.924, 3.924, 6.077], "face": "(0001)", "cells_in_the_ending": 1, "outer_planes_before_relaxing": "O, La at 0.7 Å, O at 2.1 Å", "on_the_relaxed_bare_face": "each element's outermost atom lies at a depth of 0.0 Å for O and 0.6 Å for La", "hse06_gap_eV": 5.27, "r2scan_rvv10_gap_without_spin_orbit_coupling_eV": 4.18, "spin_orbit_coupling_included": true, "bare_ionisation_energy_eV": 6.37, "bare_electron_affinity_eV": 1.09}, "film": {"formula": "AgAlSe2", "space_group": "I-42d", "lattice_lengths_A": [5.976, 5.976, 10.875], "face": "(110)", "cells_in_the_ending": 1, "outer_planes_before_relaxing": "AgAlSe, Se at 0.3 Å, AgAlSe at 2.2 Å, Se at 2.4 Å", "on_the_relaxed_bare_face": "each element's outermost atom lies at a depth of 0.0 Å for Se, 1.1 Å for Ag and 1.1 Å for Al", "note": "The lattice lengths are the unstrained crystal's, and the bare levels the strained film's.", "hse06_gap_eV": 2.31, "r2scan_rvv10_gap_without_spin_orbit_coupling_eV": 1.78, "spin_orbit_coupling_included": true, "bare_ionisation_energy_eV": 6.37, "bare_electron_affinity_eV": 4.06}, "fit": "2 cells of AgAlSe₂(110) on 7 of La₂O₃(0001), with [1-11] along [1-100], in 93.3 Å² and 177 atoms; the film is strained by +2.9% and −1.3% in the plane and −0.7% along its normal", "values": {"valence_offset_eV": 1.14, "conduction_offset_eV": -1.82, "work_of_separation_J_per_m2": 0.99, "shortest_distance_across_A": 1.75, "interface_dipole_eV": 1.14, "alignment": "straddling (type I), with the lower conduction edge in AgAlSe₂ and the higher valence edge in AgAlSe₂"}, "standard_errors": {}, "definitions": {"valence_offset_eV": "The film's valence edge less the substrate's.", "conduction_offset_eV": "The film's conduction edge less the substrate's.", "work_of_separation_J_per_m2": "The energy to part the interface into two relaxed slabs, with the film still strained.", "shortest_distance_across_A": "The shortest distance between an atom of the substrate and one of the film.", "interface_dipole_eV": "How far joining raises the film's levels against the substrate's, from where a common vacuum level puts them."}, "search": ["the learned potential PET-MAD, with D3's dispersion, relaxed 32 placings, and has a work of separation of 1.11 J/m² for this one", "La₂O₃ ends, before relaxing and in one cell of its face, in O, La at 0.7 Å, O at 2.1 Å", "AgAlSe₂ ends, before relaxing and in one cell of its face, in AgAlSe, Se at 0.3 Å, AgAlSe at 2.2 Å, Se at 2.4 Å"], "other_endings": [], "bonding": "shortest distance across 1.75 Å (Al–O, the film's atom first); contacts within 1.17 times their covalent radii and 0.7 Å of both atoms' shortest: Al–O 2.1 per nm² at 1.75 Å, Se–La 7.5 per nm² at 3.17–3.65 Å, Ag–La 2.1 per nm² at 3.71–3.82 Å", "structure": {"cell_A": [[0.0, 6.797, 0.0], [-13.734, -3.398, 0.0], [0.0, 0.0, 50.4]], "symbols": "O La O La O O La O La O O La O La O O La O La O O La O La O O La O La O O La O La O O La O La O O La O La O O La O La O O La O La O O La O La O O La O La O O La O La O O La O La O O La O La O O La O La O O La O La O O La O La O O La O La O O La O La O Se Ag Al Se Se Ag Al Se Se Ag Al Se Se Ag Al Se Se Ag Al Se Se Ag Al Se Se Ag Al Se Se Ag Al Se Se Ag Al Se Se Ag Al Se Se Ag Al Se Se Ag Al Se Se Ag Al Se Se Ag Al Se Se Ag Al Se Se Ag Al Se Se Ag Al Se Se Ag Al Se", "substrate_atoms": 105, "positions_from_the_learned_potential_A": [[-11.77, 2.26, 7.15], [-9.81, 1.13, 7.78], [-11.77, 0.01, 9.32], [-11.78, 2.26, 10.81], [-9.81, 1.13, 11.48], [-11.77, 2.27, 13.25], [-9.81, 1.13, 13.91], [-11.77, 0.0, 15.4], [-11.77, 2.27, 16.89], [-9.81, 1.13, 17.55], [-11.87, 2.27, 19.29], [-9.85, 1.19, 19.94], [-11.55, -0.06, 21.45], [-11.73, 2.31, 23.0], [-9.81, 1.14, 23.65], [-7.85, 2.26, 7.15], [-5.89, 1.13, 7.78], [-7.85, 0.01, 9.32], [-7.85, 2.26, 10.81], [-5.88, 1.13, 11.48], [-7.85, 2.27, 13.25], [-5.89, 1.13, 13.91], [-7.85, 0.0, 15.4], [-7.85, 2.27, 16.89], [-5.89, 1.13, 17.55], [-7.83, 2.35, 19.29], [-5.99, 1.13, 20.0], [-8.07, 0.42, 21.38], [-7.92, 2.22, 22.97], [-6.1, 0.95, 23.48], [-9.81, -1.14, 7.15], [-7.85, 4.53, 7.78], [-9.81, 3.4, 9.32], [-9.81, -1.13, 10.81], [-7.85, 4.53, 11.48], [-9.81, -1.13, 13.25], [-7.85, 4.53, 13.91], [-9.81, 3.4, 15.4], [-9.81, -1.13, 16.89], [-7.85, 4.53, 17.55], [-9.74, -1.12, 19.31], [-7.84, 4.57, 20.0], [-10.16, 3.3, 21.55], [-9.78, -0.96, 22.81], [-7.78, 4.58, 22.42], [-3.93, 2.26, 7.15], [-1.96, 1.13, 7.78], [-3.92, 0.01, 9.32], [-3.93, 2.26, 10.81], [-1.96, 1.13, 11.48], [-3.92, 2.27, 13.25], [-1.96, 1.13, 13.91], [-3.92, 0.0, 15.4], [-3.92, 2.27, 16.89], [-1.96, 1.13, 17.55], [-3.88, 2.1, 19.33], [-1.92, 1.14, 20.03], [-4.11, -0.61, 21.92], [-4.01, 1.92, 22.96], [-1.92, 0.77, 23.14], [-5.89, -1.14, 7.15], [-3.93, 4.53, 7.78], [-5.88, 3.4, 9.32], [-5.89, -1.13, 10.81], [-3.92, 4.53, 11.48], [-5.89, -1.13, 13.25], [-3.92, 4.53, 13.91], [-5.89, 3.4, 15.4], [-5.89, -1.13, 16.89], [-3.92, 4.53, 17.55], [-5.89, -1.14, 19.37], [-3.96, 4.41, 20.07], [-5.54, 3.09, 21.49], [-5.91, -1.3, 23.28], [-4.33, 3.98, 24.39], [-0.0, 2.26, 7.15], [-11.78, -2.27, 7.78], [-13.73, -3.39, 9.32], [-0.0, 2.26, 10.81], [-11.77, -2.26, 11.48], [-0.0, 2.27, 13.25], [-11.77, -2.27, 13.91], [0.0, 0.0, 15.4], [-0.0, 2.27, 16.89], [-11.77, -2.27, 17.55], [-0.07, 2.33, 19.37], [-11.73, -2.23, 19.98], [-13.23, -2.97, 21.65], [-0.02, 2.16, 23.07], [-11.65, -1.87, 24.23], [-1.96, 5.66, 7.15], [-0.0, 4.53, 7.78], [-1.96, 3.4, 9.32], [-1.96, 5.66, 10.81], [-13.73, 1.13, 11.48], [-1.96, 5.66, 13.25], [-0.0, 4.53, 13.91], [-1.96, 3.4, 15.4], [-1.96, 5.66, 16.89], [-0.0, 4.53, 17.55], [-1.92, 5.68, 19.49], [-13.69, 1.14, 20.09], [-2.39, 3.33, 21.71], [-2.17, 5.31, 23.23], [-0.05, 4.55, 22.75], [-4.59, 0.97, 43.25], [-6.84, 0.44, 42.16], [-3.73, 2.75, 42.09], [-1.47, 3.29, 42.56], [-4.92, 4.32, 40.75], [-4.07, 0.18, 40.81], [-7.33, 4.05, 40.64], [-1.35, 0.13, 40.43], [-1.24, 3.49, 38.65], [-3.88, 3.24, 38.55], [-7.41, 0.67, 38.5], [-4.99, 0.81, 38.37], [-1.56, -0.06, 36.58], [-7.35, 4.08, 36.39], [-3.96, -0.18, 36.43], [-4.71, 4.35, 36.28], [-4.7, 0.96, 34.47], [-7.35, 0.69, 34.35], [-3.96, 3.22, 34.31], [-1.56, 3.34, 34.16], [-4.99, 4.19, 32.38], [-3.92, -0.17, 32.2], [-7.39, 4.07, 32.24], [-1.27, 0.11, 32.08], [-1.3, 3.51, 30.26], [-3.93, 3.27, 30.14], [-7.41, 0.68, 30.11], [-5.01, 0.84, 30.0], [-1.56, 0.09, 28.28], [-7.47, 4.2, 27.92], [-3.95, -0.12, 28.09], [-4.78, 4.43, 27.9], [-4.64, 0.96, 26.09], [-7.2, 0.04, 26.4], [-3.91, 3.36, 25.96], [-1.54, 3.17, 25.67], [-11.45, 2.67, 43.25], [-13.7, 2.14, 42.16], [-10.6, -2.34, 42.09], [-8.34, -1.81, 42.56], [-11.79, -0.78, 40.75], [-10.94, 1.88, 40.81], [-0.47, 2.35, 40.64], [-8.21, 1.82, 40.43], [-8.11, -1.61, 38.65], [-10.75, -1.86, 38.55], [-0.54, 5.76, 38.5], [-11.86, 2.51, 38.37], [-8.42, 1.64, 36.58], [-0.49, 2.38, 36.39], [-10.83, 1.52, 36.43], [-11.57, -0.74, 36.28], [-11.57, 2.65, 34.47], [-0.48, 5.78, 34.35], [-10.82, -1.88, 34.31], [-8.42, -1.75, 34.16], [-11.86, -0.91, 32.38], [-10.79, 1.53, 32.2], [-0.53, 2.37, 32.24], [-8.14, 1.81, 32.08], [-8.16, -1.6, 30.26], [-10.79, -1.99, 30.2], [-0.52, 5.77, 30.13], [-11.85, 2.38, 29.95], [-8.41, 1.63, 28.14], [-0.41, 2.54, 27.98], [-10.8, 1.32, 28.05], [-11.53, -0.94, 27.84], [-11.67, 2.42, 26.15], [-0.44, 5.27, 26.62], [-10.94, -2.11, 25.81], [-8.51, -2.1, 25.55]], "relaxed_positions_A": [[-11.77, 2.26, 7.15], [-9.81, 1.13, 7.78], [-11.77, 0.01, 9.32], [-11.78, 2.26, 10.81], [-9.81, 1.13, 11.48], [-11.77, 2.27, 13.25], [-9.81, 1.13, 13.91], [-11.77, 0.0, 15.4], [-11.77, 2.27, 16.89], [-9.81, 1.13, 17.55], [-11.85, 2.25, 19.3], [-9.83, 1.18, 19.95], [-11.59, -0.07, 21.48], [-11.72, 2.29, 22.99], [-9.79, 1.14, 23.61], [-7.85, 2.26, 7.15], [-5.89, 1.13, 7.78], [-7.85, 0.01, 9.32], [-7.85, 2.26, 10.81], [-5.88, 1.13, 11.48], [-7.85, 2.27, 13.25], [-5.89, 1.13, 13.91], [-7.85, 0.0, 15.4], [-7.85, 2.27, 16.89], [-5.89, 1.13, 17.55], [-7.83, 2.34, 19.33], [-5.97, 1.13, 20.0], [-8.04, 0.33, 21.37], [-7.9, 2.22, 22.95], [-6.06, 0.96, 23.41], [-9.81, -1.14, 7.15], [-7.85, 4.53, 7.78], [-9.81, 3.4, 9.32], [-9.81, -1.13, 10.81], [-7.85, 4.53, 11.48], [-9.81, -1.13, 13.25], [-7.85, 4.53, 13.91], [-9.81, 3.4, 15.4], [-9.81, -1.13, 16.89], [-7.85, 4.53, 17.55], [-9.76, -1.12, 19.32], [-7.84, 4.59, 20.01], [-10.14, 3.31, 21.53], [-9.77, -0.99, 22.81], [-7.79, 4.55, 22.48], [-3.93, 2.26, 7.15], [-1.96, 1.13, 7.78], [-3.92, 0.01, 9.32], [-3.93, 2.26, 10.81], [-1.96, 1.13, 11.48], [-3.92, 2.27, 13.25], [-1.96, 1.13, 13.91], [-3.92, 0.0, 15.4], [-3.92, 2.27, 16.89], [-1.96, 1.13, 17.55], [-3.89, 2.12, 19.36], [-1.91, 1.13, 20.03], [-4.04, -0.54, 21.87], [-3.98, 1.94, 22.95], [-1.9, 0.79, 23.23], [-5.89, -1.14, 7.15], [-3.93, 4.53, 7.78], [-5.88, 3.4, 9.32], [-5.89, -1.13, 10.81], [-3.92, 4.53, 11.48], [-5.89, -1.13, 13.25], [-3.92, 4.53, 13.91], [-5.89, 3.4, 15.4], [-5.89, -1.13, 16.89], [-3.92, 4.53, 17.55], [-5.88, -1.13, 19.38], [-3.94, 4.43, 20.06], [-5.53, 3.19, 21.52], [-5.88, -1.31, 23.19], [-4.33, 4.0, 24.39], [-0.0, 2.26, 7.15], [-11.78, -2.27, 7.78], [-13.73, -3.39, 9.32], [-0.0, 2.26, 10.81], [-11.77, -2.26, 11.48], [0.0, 2.27, 13.25], [-11.77, -2.27, 13.91], [0.0, 0.0, 15.4], [0.0, 2.27, 16.89], [-11.77, -2.27, 17.55], [-0.06, 2.33, 19.38], [-11.74, -2.25, 19.98], [-13.27, -3.02, 21.63], [-0.01, 2.17, 23.07], [-11.65, -1.91, 24.24], [-1.96, 5.66, 7.15], [-0.0, 4.53, 7.78], [-1.96, 3.4, 9.32], [-1.96, 5.66, 10.81], [-13.73, 1.13, 11.48], [-1.96, 5.66, 13.25], [0.0, 4.53, 13.91], [-1.96, 3.4, 15.4], [-1.96, 5.66, 16.89], [0.0, 4.53, 17.55], [-1.91, 5.68, 19.49], [-13.69, 1.14, 20.09], [-2.31, 3.32, 21.68], [-2.13, 5.34, 23.23], [-0.04, 4.55, 22.83], [-4.6, 0.97, 43.28], [-6.85, 0.44, 42.19], [-3.75, 2.75, 42.12], [-1.48, 3.28, 42.6], [-4.94, 4.31, 40.78], [-4.09, 0.17, 40.84], [-7.35, 4.04, 40.67], [-1.36, 0.12, 40.46], [-1.25, 3.48, 38.68], [-3.9, 3.24, 38.58], [-7.42, 0.66, 38.53], [-5.01, 0.8, 38.4], [-1.57, -0.06, 36.61], [-7.37, 4.07, 36.42], [-3.97, -0.19, 36.46], [-4.72, 4.35, 36.31], [-4.72, 0.95, 34.5], [-7.36, 0.68, 34.38], [-3.97, 3.21, 34.34], [-1.57, 3.34, 34.19], [-5.0, 4.18, 32.41], [-3.93, -0.18, 32.23], [-7.41, 4.06, 32.27], [-1.29, 0.1, 32.11], [-1.3, 3.51, 30.29], [-3.93, 3.29, 30.14], [-7.42, 0.67, 30.13], [-5.03, 0.84, 30.03], [-1.59, 0.1, 28.32], [-7.5, 4.2, 27.93], [-3.98, -0.1, 28.1], [-4.79, 4.45, 27.91], [-4.68, 0.99, 26.1], [-7.21, 0.02, 26.39], [-3.92, 3.38, 25.96], [-1.56, 3.21, 25.68], [-11.47, 2.67, 43.28], [-13.72, 2.14, 42.19], [-10.62, -2.35, 42.12], [-8.35, -1.82, 42.6], [-11.8, -0.79, 40.78], [-10.95, 1.87, 40.84], [-0.48, 2.34, 40.67], [-8.23, 1.82, 40.46], [-8.12, -1.62, 38.68], [-10.76, -1.86, 38.58], [-0.55, 5.76, 38.53], [-11.87, 2.5, 38.4], [-8.44, 1.63, 36.61], [-0.5, 2.37, 36.42], [-10.84, 1.51, 36.46], [-11.59, -0.75, 36.31], [-11.59, 2.65, 34.5], [-0.5, 5.78, 34.38], [-10.84, -1.89, 34.34], [-8.44, -1.76, 34.19], [-11.87, -0.91, 32.41], [-10.8, 1.52, 32.23], [-0.54, 2.36, 32.27], [-8.16, 1.8, 32.11], [-8.16, -1.61, 30.29], [-10.8, -1.97, 30.21], [-0.53, 5.76, 30.15], [-11.86, 2.38, 29.98], [-8.43, 1.61, 28.16], [-0.44, 2.54, 27.97], [-10.83, 1.32, 28.07], [-11.55, -0.95, 27.85], [-11.69, 2.41, 26.17], [-0.46, 5.29, 26.66], [-10.94, -2.13, 25.82], [-8.52, -2.11, 25.56]], "largest_force_eV_per_A": 0.014}, "run_times": ["structure search with the learned potential PET-MAD and D3 (177 atoms): 318 s on 16 vCPUs (AMD EPYC).", "r²SCAN+rVV10 potentials and edges of a bulk crystal in our DFT code, 2 runs (5 to 8 atoms): 6 s each on 16 vCPUs (AMD EPYC).", "HSE06 band edges of a bulk crystal in our DFT code, 2 runs (5 to 8 atoms): 7 to 9 s each on 16 vCPUs (AMD EPYC).", "r²SCAN+rVV10 relaxation of a slab in our DFT code, 3 runs (72 to 177 atoms): 54 to 1,656 s each on 16 vCPUs (AMD EPYC).", "r²SCAN+rVV10 single point of a slab in our DFT code, 3 runs (72 to 177 atoms): 31 to 1,005 s each on 16 vCPUs (AMD EPYC, Intel Xeon)."]}